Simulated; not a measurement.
{"formula": "Ag2Ta2O3F6", "space_group": "P2_12_12_1", "property": "effective masses", "method": {"name": "r²SCAN without spin–orbit coupling or phonons, as the bare bands' conductivity masses, averaged over each edge's carriers at 300 K", "program": "The DFT code and BoltzTraP2 26.3.1"}, "notes": ["A carrier's mass is the harmonic mean over directions.", "The distance to the next band is the least at one k-point, among the states within 0.1 eV of the edge.", "A density-of-states mass gives the effective density of states at 300 K, and can lie under the conductivity mass where a band isn't parabolic.", "Spin–orbit coupling on its heavy atoms can change the masses markedly.", "Values are capped at 50 mₑ. A heavier mass is only rough, and the interpolation's noise can make it far too light.", "Coordinates of k are in the reciprocal axes of the conventional cell.", "The remaining notes are on the crystal's structure and ground state.", "r²SCAN puts Cu's and Ag's filled d levels too high, so such a compound's gap is typically 1 to 2 eV too narrow, and can close.", "With spin–orbit coupling a gap in r²SCAN is usually too narrow, so it needn't be nearer the real one than the gap without."], "caution": "Some of these results are doubtful; see the notes after them.", "structure": {"cell": {"a": 5.619, "b": 9.096, "c": 14.398}, "sites": [["Ag", "4a", -0.0346, 0.1841, 0.4024], ["Ag", "4a", 0.0373, 0.5664, 0.8281], ["Ta", "4a", 0.0548, 0.02, 0.9493], ["Ta", "4a", 0.0541, 0.273, 0.1537], ["O", "4a", -0.0602, 0.6789, 0.4638], ["O", "4a", 0.1557, 0.9308, 0.3868], ["O", "4a", 0.1621, 0.6077, 0.6348], ["F", "4a", 0.0366, 0.8304, 0.8835], ["F", "4a", 0.0568, 0.3512, 0.2832], ["F", "4a", 0.2462, 0.1157, 0.2056], ["F", "4a", 0.2222, 0.6656, 0.3022], ["F", "4a", 0.2509, 0.902, 0.0393], ["F", "4a", 0.214, 0.4319, 0.4789]], "relaxed_in": "r²SCAN", "starting_structure": "a guess, made by putting other elements into another crystal's structure, and relaxing or resizing it with learned potentials"}, "values": {"electron_mass_mₑ": 12, "electron_masses_by_direction_mₑ": {"along a": 5.1, "along c": 39, "along b": 41}, "electron_density_of_states_mass_mₑ": 7.7, "effective_density_of_conduction_states_at_300_K_per_cm3": 5.4e+20, "conduction_bottom_at": "Γ", "distance_to_the_next_conduction_band_eV": 0.0, "hole_mass_mₑ": "over 50", "hole_masses_by_direction_mₑ": {"along a": "over 50", "along b": "over 50", "along c": "over 50"}, "hole_density_of_states_mass_mₑ": 34, "effective_density_of_valence_states_at_300_K_per_cm3": 4.9e+21, "valence_top_at": "zone-boundary point k = (0, 0.5, 0.5)", "distance_to_the_next_valence_band_eV": 0.0}, "ground_state": {"method": "r²SCAN", "program": "dft", "energy_above_hull_meV_per_atom": 0, "magnetic_order": "none"}, "notes_on_the_results": {"notes": ["The valence band comes within 0.02 eV of its top at Γ too.", "Holes, whose edge lies at the zone-boundary point k = (0, 0.5, 0.5): 89 mₑ along a, 180 along b and 190 along c, with a harmonic mean of 140. Their band comes within 0.02 eV of that edge at Γ, where the gap counts as direct. Their density-of-states mass, with all bands and valleys, is 33.8 mₑ. Two bands meet at the edge, to within 5 meV.", "The remaining notes are on the crystal's structure and ground state.", "The crystal's relaxation moved far from the starting structure.", "The ground state's band edges weren't searched for again with spin–orbit coupling, so its gap with that may be too wide."], "on_the_method": {"known_error": "We have no test on bands as narrow as its electrons' and holes', whose masses depend strongly on the functional, and whose real carriers often hop as small polarons."}}, "run_times": {"this_property": ["r²SCAN single point with band energies, 5 runs (52 atoms, 12 k-points): from 20 s (bands at 17 k-points) to 17 min (bands at 320 k-points) on 16 vCPUs, summing to 23 min.", "BoltzTraP2, band interpolation and Boltzmann transport (52 atoms, 34 bands, 89 irreducible k-points): 5 s on 4 vCPUs (Intel Xeon).", "Together these used 6.1 vCPU-hours."]}}